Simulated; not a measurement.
{"formula": "GaCr3HfSe8", "space_group": "R3m", "property": "surface energy and band edges", "of": {"face": "(0 0 0 1)", "terminations": ["half a plane of Se, with Ga at 0.83 Å beneath it as cut", "half a plane of Se, with 3 Cr at 1.44 Å beneath it as cut"]}, "method": {"name": "r²SCAN on a slab", "program": "dft"}, "notes": ["The cut leaves half of one plane on each side, and a face that ends in a whole plane can have very different values.", "The cut breaks 8.3 Cr–Se (2.60 Å), 2.1 Ga–Se (2.44 Å) and 2.1 Hf–Se (2.80 Å) bonds per nm², for the two new faces together.", "The slab's two sides differ, so its energy and stress are their means, and any pair of numbers is in the order of the terminations.", "The slab is bare and stoichiometric. A learned potential (PET-OMat) chose its cut.", "The values leave out spin–orbit coupling.", "The remaining notes are on the crystal's structure and ground state.", "With spin–orbit coupling a gap in r²SCAN is usually too narrow, so it needn't be nearer the real one than the gap without.", "r²SCAN can choose the wrong magnetic order, or give one to a crystal that really has none."], "caution": "Some of these results are doubtful; see the notes after them.", "structure": {"cell": {"a": 7.465, "c": 18.258}, "sites": [["Ga", "3a", 0, 0, 0], ["Cr", "9b", 0.1586, 0.8414, 0.4594], ["Hf", "3a", 0, 0, 0.6058], ["Se", "3a", 0, 0, 0.3826], ["Se", "3a", 0, 0, 0.8662], ["Se", "9b", 0.1557, 0.8443, 0.7123], ["Se", "9b", 0.1647, 0.8353, 0.2012]], "relaxed_in": "r²SCAN", "starting_structure": "a guess, made by putting other elements into another crystal's structure, and relaxing or resizing it with learned potentials", "slab": {"atoms": 52, "thickness_A": 24.3, "surface_cell": {"a": 7.46, "b": 7.47, "gamma": 120.0}}}, "values": {"mean_surface_energy_J_per_m2": null, "ionisation_energy_eV": null, "electron_affinity_eV": null}, "ground_state": {"method": "r²SCAN", "program": "dft", "energy_above_hull_meV_per_atom": 8, "magnetic_order": "antiferromagnetic"}, "notes_on_the_results": {"notes": ["As cut, the slab has an electric field inside, from a polar cut or from charge that passes between its sides, and it wasn't relaxed. Another termination of this face needn't have one. Such a field tilts a slab's levels, and makes its energy depend on its thickness. So its figures are unreliable, and none is given as a value.", "The remaining notes are on the crystal's structure and ground state.", "The ground state's band edges weren't searched for again with spin–orbit coupling, so its gap with that may be too wide.", "Without a U, the gap in r²SCAN of a compound with moments on an open d shell can be several times too narrow."], "on_the_method": {"known_error": "None applies, since it gives no value."}}, "run_times": {"this_property": ["The learned potential PET-OMat, first guess at the structure, which DFT may not use (26 atoms): 16 s on 4 vCPUs (Intel Xeon).", "The learned potential PET-OMat, screening and relaxations of candidate slabs, 7 runs: from 14 s (at most 96 atoms) to 2.7 min (at most 124 atoms, 2 faces) on 16 vCPUs, summing to 10 min.", "r²SCAN single point, 19 runs (spin-polarised): from 30 s (26 atoms, 48 k-points) to 9.5 min (78 atoms, 40 k-points, cell with vacuum) on 16 vCPUs, summing to 55 min.", "r²SCAN single point, 2 runs (spin-polarised, cell with vacuum): 3.9 min (156 atoms, 6 k-points) and 14 min (78 atoms, 64 k-points) on 32 vCPUs.", "r²SCAN relaxation in a fixed cell, 2 runs (6 k-points, spin-polarised, cell with vacuum): 79 s (52 atoms, 4 steps) and 2.4 min (78 atoms, 6 steps) on 16 vCPUs.", "r²SCAN single point with band energies, 2 runs (spin-polarised): 13 s (26 atoms, 32 k-points, bands at 1 k-point) and 4.9 min (78 atoms, 8 k-points, bands at 14 k-points, cell with vacuum) on 16 vCPUs (AMD EPYC).", "r²SCAN single point with band energies (26 atoms, 16 k-points, bands at 1 k-point, spin-polarised): 19 s on 4 vCPUs (AMD EPYC).", "HSE06 single point with band energies, 2 runs (26 atoms, 16 k-points, bands at 2 k-points, spin-polarised): 96 s to 1.8 min each on 32 vCPUs.", "PBEsol+U single point, 6 runs (26 atoms, 4 k-points, spin-polarised): 15 to 27 s each on 4 vCPUs (AMD EPYC), summing to 2.0 min.", "PBEsol+U search for the lowest filling of the orbitals (26 atoms, 4 k-points, spin-polarised, light settings): 14 s on 4 vCPUs (AMD EPYC).", "HSE06 single point (52 atoms, 6 k-points, spin-polarised, cell with vacuum): 13 min on 16 vCPUs (AMD EPYC).", "r²SCAN single point, out of memory (156 atoms, 20 k-points, spin-polarised, cell with vacuum): 12 s on 16 vCPUs (AMD EPYC).", "Together these used 35 vCPU-hours.", "These runs were for 6 cuts of its faces together."]}}